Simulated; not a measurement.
{"series": "Reactions of MoH2Cp2 in the gas: exchange at Mo–Cp", "what_changes": "the other molecule", "about": "These values are gathered from the members' own records, and the series may have further members that aren't given here. A pair of members is compared in the methods that have both. The methods disagree on it if two put it in opposite orders, each by more than any stated margin, and it's otherwise too close to tell if one is within that margin. Signs are counted likewise. A percentage is null where the mean size is within the margin. Agreement between methods doesn't show that they're right.", "quantities": [{"quantity": "the reaction's enthalpy at 298 K, in kJ/mol", "methods_and_checks": ["Single points in def2-TZVPD in PySCF, on ωB97X-D3(BJ) structures (or in a few cases ωB97X-V's) that the learned potential OrbMol-v2 proposed, with harmonic thermal terms. Each is one reaction of free molecules in the gas, which was listed by rule, and the pair may react faster in another way. Against measurements on small molecules, ωB97M-V missed three of our five marks. Its reaction enthalpies are off by 7 kJ/mol on average (8%) in 27 cases with no transition metal, which passed, and by 20 (24%) in 14 with one, which missed. Its 16 rates of abstraction are off threefold on average, which passed. Its 12 other rates are off twentyfold, and their changes between like cases by 106%, which missed. The worst are its only two of transition metals: Ti(NMe2)4 with NH3 is ten million times too slow, for no known reason, and Fe(CO)4 with H2, which changes spin, 20,000 times too fast. Its 20 activation energies are off by 7 kJ/mol (42%), which missed. In that order CCSD(T), which lacks that Ti case, is off by 6%, 16%, elevenfold, eightfold and 21%. Four more cases have no calculated rate. Nearly all the rates are of silanes and germanes, and none is of Mo, W, Ru, Rh or Ir, nor of an exchange between centres, a silylation, an addition to an oxo or a transfer of O."], "members": [{"member": "MoH2Cp2 + Al(CH3)3 → MoH2(CH3)Cp + Al(CH3)2Cp (Cp is cyclopentadienyl, C5H5)", "ωB97M-V": 237.8, "PW6B95-D3(BJ)": 237.4, "PBE0-D3(BJ)": 240.4, "r²SCAN-D4": 230.1}, {"member": "MoH2Cp2 + AlCl3 → MoH2CpCl + AlCpCl2 (Cp is cyclopentadienyl, C5H5)", "note": "Its own record has doubts.", "ωB97M-V": 179.3, "PW6B95-D3(BJ)": 171.6, "PBE0-D3(BJ)": 173.4, "r²SCAN-D4": 167.2}, {"member": "MoH2Cp2 + AlH3 → MoH3Cp + AlH2Cp (Cp is cyclopentadienyl, C5H5) (MoH3Cp as a triplet)", "note": "Its own record has doubts.", "ωB97M-V": 234.7, "PW6B95-D3(BJ)": 244.5, "PBE0-D3(BJ)": 234.2, "r²SCAN-D4": 226.2}, {"member": "MoH2Cp2 + CH3OH → MoH2(CH3O)Cp + CpH (Cp is cyclopentadienyl, C5H5)", "ωB97M-V": 143.0, "PW6B95-D3(BJ)": 149.5, "PBE0-D3(BJ)": 149.0, "r²SCAN-D4": 129.6}, {"member": "MoH2Cp2 + HCOOH → MoH2(HCOO)Cp + CpH (Cp is cyclopentadienyl, C5H5) (MoH2(HCOO)Cp as a triplet)", "note": "Its own record has doubts.", "ωB97M-V": 143.2, "PW6B95-D3(BJ)": 163.0, "PBE0-D3(BJ)": 155.5, "r²SCAN-D4": 135.0}, {"member": "MoH2Cp2 + HCl → MoH2CpCl + CpH (Cp is cyclopentadienyl, C5H5)", "ωB97M-V": 128.2, "PW6B95-D3(BJ)": 130.9, "PBE0-D3(BJ)": 128.6, "r²SCAN-D4": 116.1}, {"member": "MoH2Cp2 + HI → MoH2CpI + CpH (Cp is cyclopentadienyl, C5H5)", "ωB97M-V": 134.4, "PW6B95-D3(BJ)": 132.9, "PBE0-D3(BJ)": 129.6, "r²SCAN-D4": 122.1}, {"member": "MoH2Cp2 + N2H4 → MoH2(NH2NH)Cp + CpH (Cp is cyclopentadienyl, C5H5)", "ωB97M-V": 141.6, "PW6B95-D3(BJ)": 150.1, "PBE0-D3(BJ)": 147.5, "r²SCAN-D4": 131.2}, {"member": "MoH2Cp2 + SiH4 → MoH2(SiH3)Cp + CpH (Cp is cyclopentadienyl, C5H5) (MoH2(SiH3)Cp as a triplet)", "note": "Its own record has doubts.", "ωB97M-V": 247.3, "PW6B95-D3(BJ)": 263.8, "PBE0-D3(BJ)": 246.8, "r²SCAN-D4": 249.8}], "agreement": {"margin": 4.0, "all methods": {"on_each_member's_sign": {"agree": 9, "disagree": 0}, "on_each_pair's_order": {"agree": 31, "disagree": 1, "too_close_to_tell": 4}}, "PW6B95-D3(BJ) against ωB97M-V": {"on_each_member's_sign": {"agree": 9, "disagree": 0}, "on_each_pair's_order": {"agree": 31, "disagree": 0, "too_close_to_tell": 5}, "mean_difference": 6.02, "mean_absolute_difference_as_percent_of_the_mean_size": 4.6, "mean_absolute_difference_in_changes_between_members_as_percent_of_their_mean_size": 18.8}, "PBE0-D3(BJ) against ωB97M-V": {"on_each_member's_sign": {"agree": 9, "disagree": 0}, "on_each_pair's_order": {"agree": 31, "disagree": 0, "too_close_to_tell": 5}, "mean_difference": 1.72, "mean_absolute_difference_as_percent_of_the_mean_size": 2.4, "mean_absolute_difference_in_changes_between_members_as_percent_of_their_mean_size": 12.0}, "r²SCAN-D4 against ωB97M-V": {"on_each_member's_sign": {"agree": 9, "disagree": 0}, "on_each_pair's_order": {"agree": 32, "disagree": 0, "too_close_to_tell": 4}, "mean_difference": -9.13, "mean_absolute_difference_as_percent_of_the_mean_size": 5.5, "mean_absolute_difference_in_changes_between_members_as_percent_of_their_mean_size": 8.8}}}, {"quantity": "the enthalpy of the fastest path's highest saddle over the free reactants at 298 K, in kJ/mol", "methods_and_checks": ["Single points in def2-TZVPD in PySCF, on ωB97X-D3(BJ) structures (or in a few cases ωB97X-V's) that the learned potential OrbMol-v2 proposed, with harmonic thermal terms. Each is one reaction of free molecules in the gas, which was listed by rule, and the pair may react faster in another way. Against measurements on small molecules, ωB97M-V missed three of our five marks. Its reaction enthalpies are off by 7 kJ/mol on average (8%) in 27 cases with no transition metal, which passed, and by 20 (24%) in 14 with one, which missed. Its 16 rates of abstraction are off threefold on average, which passed. Its 12 other rates are off twentyfold, and their changes between like cases by 106%, which missed. The worst are its only two of transition metals: Ti(NMe2)4 with NH3 is ten million times too slow, for no known reason, and Fe(CO)4 with H2, which changes spin, 20,000 times too fast. Its 20 activation energies are off by 7 kJ/mol (42%), which missed. In that order CCSD(T), which lacks that Ti case, is off by 6%, 16%, elevenfold, eightfold and 21%. Four more cases have no calculated rate. Nearly all the rates are of silanes and germanes, and none is of Mo, W, Ru, Rh or Ir, nor of an exchange between centres, a silylation, an addition to an oxo or a transfer of O."], "members": [{"member": "MoH2Cp2 + AlCl3 → MoH2CpCl + AlCpCl2 (Cp is cyclopentadienyl, C5H5)", "note": "Its own record has doubts.", "ωB97M-V": 95.6, "PW6B95-D3(BJ)": 92.5, "PBE0-D3(BJ)": 89.2, "r²SCAN-D4": 90.0}, {"member": "MoH2Cp2 + AlH3 → MoH3Cp + AlH2Cp (Cp is cyclopentadienyl, C5H5) (MoH3Cp as a triplet)", "note": "Its own record has doubts.", "ωB97M-V": 85.4, "PW6B95-D3(BJ)": 80.2, "PBE0-D3(BJ)": 64.3, "r²SCAN-D4": 53.4}, {"member": "MoH2Cp2 + CH3OH → MoH2(CH3O)Cp + CpH (Cp is cyclopentadienyl, C5H5)", "ωB97M-V": 171.9, "PW6B95-D3(BJ)": 169.9, "PBE0-D3(BJ)": 153.4, "r²SCAN-D4": 126.2}, {"member": "MoH2Cp2 + HCOOH → MoH2(HCOO)Cp + CpH (Cp is cyclopentadienyl, C5H5) (MoH2(HCOO)Cp as a triplet)", "note": "Its own record has doubts.", "ωB97M-V": 143.8, "PW6B95-D3(BJ)": 133.6, "PBE0-D3(BJ)": 133.2, "r²SCAN-D4": 117.9}, {"member": "MoH2Cp2 + HCl → MoH2CpCl + CpH (Cp is cyclopentadienyl, C5H5)", "ωB97M-V": 119.1, "PW6B95-D3(BJ)": 107.9, "PBE0-D3(BJ)": 105.9, "r²SCAN-D4": 95.5}, {"member": "MoH2Cp2 + HI → MoH2CpI + CpH (Cp is cyclopentadienyl, C5H5)", "ωB97M-V": 94.8, "PW6B95-D3(BJ)": 82.4, "PBE0-D3(BJ)": 72.6, "r²SCAN-D4": 68.4}, {"member": "MoH2Cp2 + N2H4 → MoH2(NH2NH)Cp + CpH (Cp is cyclopentadienyl, C5H5)", "ωB97M-V": 159.9, "PW6B95-D3(BJ)": 161.3, "PBE0-D3(BJ)": 147.6, "r²SCAN-D4": 128.9}, {"member": "MoH2Cp2 + SiH4 → MoH2(SiH3)Cp + CpH (Cp is cyclopentadienyl, C5H5) (MoH2(SiH3)Cp as a triplet)", "note": "Its own record has doubts.", "ωB97M-V": 173.3, "PW6B95-D3(BJ)": 170.0, "PBE0-D3(BJ)": 150.3, "r²SCAN-D4": 151.2}], "agreement": {"margin": 4.0, "all methods": {"on_each_member's_sign": {"agree": 8, "disagree": 0}, "on_each_pair's_order": {"agree": 23, "disagree": 0, "too_close_to_tell": 5}}, "PW6B95-D3(BJ) against ωB97M-V": {"on_each_member's_sign": {"agree": 8, "disagree": 0}, "on_each_pair's_order": {"agree": 25, "disagree": 0, "too_close_to_tell": 3}, "mean_difference": -5.75, "mean_absolute_difference_as_percent_of_the_mean_size": 4.7, "mean_absolute_difference_in_changes_between_members_as_percent_of_their_mean_size": 13.6}, "PBE0-D3(BJ) against ωB97M-V": {"on_each_member's_sign": {"agree": 8, "disagree": 0}, "on_each_pair's_order": {"agree": 25, "disagree": 0, "too_close_to_tell": 3}, "mean_difference": -15.9, "mean_absolute_difference_as_percent_of_the_mean_size": 12.2, "mean_absolute_difference_in_changes_between_members_as_percent_of_their_mean_size": 16.9}, "r²SCAN-D4 against ωB97M-V": {"on_each_member's_sign": {"agree": 8, "disagree": 0}, "on_each_pair's_order": {"agree": 25, "disagree": 0, "too_close_to_tell": 3}, "mean_difference": -26.5, "mean_absolute_difference_as_percent_of_the_mean_size": 20.3, "mean_absolute_difference_in_changes_between_members_as_percent_of_their_mean_size": 29.0}}}]}